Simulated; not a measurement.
{"formula": "CsEuAt3", "space_group": "Cmcm", "property": "Bader charges", "method": {"name": "r²SCAN+rVV10, with Bader's analysis of the density", "program": "our DFT code", "known_error": "In our tests on over 100 crystals, our DFT code's and VASP's mean charges of an element differed by 0.01 e in the median, and by about 0.3 e at most, in perchlorates, where our DFT code's match a calculation with all the electrons."}, "notes": ["A Bader charge is not an oxidation state: in a salt it's usually smaller, and in an alloy it also counts how the atoms share the space.", "Our own script averages the atoms' charges, and gives any maximum of the density on a bond between two like atoms of a non-metal or metalloid to those atoms.", "The values leave out spin–orbit coupling.", "The remaining notes are on the crystal's structure and ground state.", "Nearly all the compounds of At from which the hull is built are copies of like elements' compounds, so a missing competing phase is likelier than usual.", "r²SCAN puts Eu's filled 4f levels too high, which narrows the gap of a compound of divalent Eu or closes it, and its volume can be 5% too small. Spin–orbit coupling, left out unless a result names it, is strong in At. In our r²SCAN tests it raised four astatides' formation energies by 0.2 eV per At atom, lowered KAtF₄'s by as much, and narrowed the astatides' gaps by up to 0.9 eV.", "The ground state's two gaps alone don't show whether spin–orbit coupling has inverted the bands.", "The gap in r²SCAN+rVV10 is typically 20 to 30% too narrow, by our tests.", "With spin–orbit coupling a gap in r²SCAN+rVV10 is usually too narrow, unless the bands are inverted, so it needn't be nearer the real one than the gap without.", "r²SCAN+rVV10 can choose the wrong magnetic order, or give one to a crystal that really has none."], "caution": "The crystal's structure or ground state is in some doubt; see the notes after the results.", "structure": {"cell": {"a": 4.844, "b": 15.893, "c": 12.67}, "sites": [["Cs", "4c", 0, 0.2512, 0.25], ["Eu", "4a", 0, 0, 0], ["At", "4c", 0, 0.9447, 0.25], ["At", "8f", 0, 0.3597, 0.5449]], "relaxed_in": "r²SCAN+rVV10", "starting_structure": "a guess, made by putting other elements into another crystal's structure, with its cell estimated from like compounds, by learned potentials and a fit to DFT's volumes"}, "values": {"mean_charges_e": {"Cs": 0.8, "Eu": 1.43, "At": -0.74}, "mean_basin_volumes_Å3": {"Cs": 40.7, "Eu": 23.1, "At": 60.0}}, "ground_state": {"method": "r²SCAN+rVV10", "program": "our DFT code", "energy_above_hull_meV_per_atom": 0, "magnetic_order": "antiferromagnetic", "kind_of_order_is_decided_in_this_method": false}, "notes_on_the_results": {"notes": ["The remaining notes are on the crystal's structure and ground state.", "The magnetic order is undecided, since the lowest states are too close to rank with confidence.", "The gap depends on the order: in r²SCAN+rVV10 and on the same k-points, another state, with a net moment of 7.0 μB per formula unit, has a gap that is 0.09 eV narrower."]}, "run_times": {"this_property": ["Our DFT code, r²SCAN+rVV10 single point with Bader charges (10 atoms, 96 k-points, spin-polarised): 2.1 min on 16 vCPUs (Intel Xeon)."]}}